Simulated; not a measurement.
{"material": "Cmcm ZrSi(010) on Cmce BaB₂Se₆(001)", "family": "metals on semiconductors and insulators", "design": {"substrate": "BaB2Se6", "film": "ZrSi", "fit": 1}, "method": "One abrupt interface between two stoichiometric slabs in vacuum, at 0 K, with the film strained to the substrate. Indices are on the axes of each space group's standard setting. Each crystal was relaxed beforehand in r²SCAN+rVV10 in VASP. The learned potential PET-MAD ranked its faces and endings, and with D3 chose the arrangement, and but for magnetic metals and some other magnets set the film's thinning and inner displacements and each slab's far face, which DFT holds as they are. r²SCAN+rVV10 in our DFT code (PAW, 480 eV, dipole correction) relaxed up to 6 Å on each side of the interface, and the same atoms of each slab alone, for up to three pairs of endings. The values are those of the pair with the highest work of separation less the cost of its two cuts, which is the potential's less what the bare slabs gain in DFT. Band edges are those of the unstrained bulk crystals in HSE06, plus any spin–orbit shift from r²SCAN in VASP, lined up by the atoms' potentials in each slab's middle, and followed to the interface along any field there.", "check_against_measurements": {"summary": "The barriers were compared with published measurements on 249 pairs, whatever face was measured and with a pair's two barriers related by its measured gap, and were 0.45 eV off for electrons and 0.53 for holes (root mean square), with the largest misses on wide gaps. Their differences between two substrates under one metal beat predicting none, though for electrons only narrowly without the gaps of over 5 eV, but those between two metals on one substrate didn't: they were 0.44 eV off against 0.38, though 70% of those measured at 0.2 eV or more had the right sign. The works were compared with those of 62 pairs, mostly from liquid drops on ceramics or glass and then raised by 28% (the median by which the solid metals' calculated surface energies exceed their liquids' measured surface tensions), and were 0.76 J/m² too high on average, most of all on nitrides, SiC and diamond, and their differences were worse than predicting none (1.04 against 0.54 J/m²). The dipole is unchecked. Where two metals' barriers were calculated to differ by 0.65 eV or more, the measured difference was typically a third of that, so a ranking of metals is the calculation's, and may not hold in real contacts. The 25 electron barriers that were calculated at 0.6 eV or less, with 1.5 eV or more for holes, were 0.5 eV too low on average. About a fifth of the library was added after this comparison: most of its magnets, ordered alloys and semimetals, every crystal of over 24 atoms, and those with Pr, Nd or a noble gas. Eleven electron barriers with those metals, seven of them Cr's, were then 0.77 eV off, or 0.43 without Cr on BN, which was 2.2 eV too low. Three more were stopped unfinished.", "properties": {"electron barrier": {"bar": "missed, with an error in a change of substrate of 0.63 eV, against a bar of 0.40 and 1.31 for predicting no change", "least_change_taken_as_resolved": "0.65 eV"}, "hole barrier": {"bar": "missed, with an error in a change of substrate of 0.80 eV, against a bar of 0.40 and 1.71 for predicting no change", "least_change_taken_as_resolved": "0.8 eV"}}, "failed": {"a barrier's change between two metals on one substrate": "an error of 0.44 eV, against a bar of 0.40 and 0.38 for predicting no change", "work of separation": "an error in a change of 1.04 J/m², against a bar of 0.45 and 0.54 for predicting no change"}}, "known_limit": "Against measurements of liquid metals on crystals with a gap, this method's works of separation did worse than predicting no change. They are those of ideal, clean faces, and can be many times the measured ones, above all on diamond, SiC and nitrides.", "warnings": ["Nothing tests how far the two crystals would react in time, or whether this interface could be grown. Other faces, endings or oxygen contents can give very different values."], "caution": "Some of these results are doubtful; see the notes after them.", "substrate": {"formula": "BaB2Se6", "space_group": "Cmce", "lattice_lengths_A": [11.283, 7.697, 10.299], "face": "(001)", "cells_in_the_ending": 1, "outer_planes_before_relaxing": "Se, Se₂ at 0.5 Å, BaB₂ at 1.4 Å, Se₂ at 2.4 Å", "on_the_relaxed_bare_face": "each element's outermost atom lies at a depth of 0.0 Å for Se, 1.4 Å for B and 1.7 Å for Ba", "hse06_gap_eV": 2.59, "r2scan_rvv10_gap_without_spin_orbit_coupling_eV": 1.95, "spin_orbit_coupling_included": true, "bare_ionisation_energy_eV": 6.03, "bare_electron_affinity_eV": 3.44}, "film": {"formula": "ZrSi", "space_group": "Cmcm", "lattice_lengths_A": [3.763, 9.933, 3.751], "face": "(010)", "cells_in_the_ending": 1, "outer_planes_before_relaxing": "Si, Zr at 0.7 Å, Zr at 2.7 Å", "on_the_relaxed_bare_face": "each element's outermost atom lies at a depth of 0.0 Å for Si and 0.5 Å for Zr", "note": "The lattice lengths are the unstrained crystal's, and the bare levels the strained film's.", "bare_work_function_eV": 4.56}, "fit": "6 cells of ZrSi(010) on 2 of BaB₂Se₆(001), with [100] along [010], in 86.8 Å² and 144 atoms; the film is strained by +2.3% and +0.3% in the plane and −0.4% along its normal", "values": {"electron_barrier_eV": 0.86, "hole_barrier_eV": 1.73, "work_of_separation_J_per_m2": 0.88, "shortest_distance_across_A": 2.29, "interface_dipole_eV": 0.26}, "standard_errors": {}, "definitions": {"electron_barrier_eV": "The substrate's conduction edge less the Fermi level.", "hole_barrier_eV": "The Fermi level less the substrate's valence edge.", "work_of_separation_J_per_m2": "The energy to part the interface into two relaxed slabs, with the film still strained.", "shortest_distance_across_A": "The shortest distance between an atom of the substrate and one of the film.", "interface_dipole_eV": "How far joining raises the film's levels against the substrate's, from where a common vacuum level puts them."}, "search": ["the learned potential PET-MAD, with D3's dispersion, relaxed 32 placings, and has a work of separation of 0.96 J/m² for this one", "BaB₂Se₆ ends, before relaxing and in one cell of its face, in Se, Se₂ at 0.5 Å, BaB₂ at 1.4 Å, Se₂ at 2.4 Å", "ZrSi ends, before relaxing and in one cell of its face, in Si, Zr at 0.7 Å, Zr at 2.7 Å"], "other_endings": [], "bonding": "shortest distance across 2.29 Å (Si–Se, the film's atom first); contacts within 1.17 times their covalent radii and 0.7 Å of both atoms' shortest: Si–Se 5.8 per nm² at 2.29–2.62 Å, Zr–Se 9.2 per nm² at 2.67–3.02 Å", "structure": {"cell_A": [[-4.338, 6.359, 0.0], [-9.321, -6.359, 0.0], [0.0, 0.0, 48.0]], "symbols": "Se Se Se Ba B B Se Se Se Se Se Se Ba B B Se Se Se Se Se Se Ba B B Se Se Se Se Se Se Ba B B Se Se Se Se Se Se Ba B B Se Se Se Se Se Se Ba B B Se Se Se Se Se Se Ba B B Se Se Se Se Se Se Ba B B Se Se Se Si Zr Zr Si Si Zr Zr Si Si Zr Zr Si Si Zr Zr Si Si Zr Zr Si Si Zr Zr Si Si Zr Zr Si Si Zr Zr Si Si Zr Zr Si Si Zr Zr Si Si Zr Zr Si Si Zr Zr Si Si Zr Zr Si Si Zr Zr Si Si Zr Zr Si Si Zr Zr Si Si Zr Zr Si Si Zr Zr Si", "substrate_atoms": 72, "positions_from_the_learned_potential_A": [[-2.69, 3.94, 7.22], [-3.11, 0.76, 7.59], [-8.9, -3.19, 7.58], [-6.85, 0.02, 8.96], [-10.48, -2.41, 8.59], [-3.26, 2.52, 8.59], [-10.21, -0.62, 9.52], [-5.03, 2.91, 9.51], [-1.85, 2.71, 10.12], [-13.22, -0.64, 12.35], [-5.68, 2.51, 12.81], [-9.58, -0.15, 12.81], [-2.17, 3.18, 13.79], [-7.89, -0.72, 13.79], [-5.77, 0.72, 13.79], [-7.98, -2.51, 14.76], [-4.08, 0.15, 14.76], [-0.44, 0.64, 15.23], [-2.61, 3.82, 17.5], [-3.32, 0.67, 17.96], [-8.74, -3.02, 17.96], [-6.83, 0.0, 18.94], [-10.43, -2.46, 18.94], [-3.23, 2.46, 18.94], [-10.34, -0.67, 19.91], [-4.92, 3.02, 19.91], [-1.73, 2.54, 20.38], [-11.2, -1.17, 24.13], [-3.56, 2.33, 23.77], [-8.28, -0.53, 22.88], [-9.31, -3.67, 23.25], [-6.8, -0.59, 24.32], [-4.53, 0.75, 24.55], [-6.74, -2.2, 25.74], [-3.5, -0.4, 26.01], [-9.3, -5.6, 25.89], [-5.19, -2.42, 7.22], [-9.94, 0.76, 7.59], [-6.4, 3.17, 7.58], [-0.02, 0.02, 8.96], [-3.65, -2.41, 8.59], [-5.75, -3.84, 8.59], [-3.38, -0.62, 9.52], [-7.52, -3.45, 9.51], [-8.68, 2.71, 10.12], [-6.39, -0.64, 12.35], [-8.17, -3.85, 12.81], [-2.75, -0.15, 12.81], [-4.66, -3.18, 13.79], [-1.06, -0.72, 13.79], [-8.26, -5.64, 13.79], [-5.49, 3.85, 14.76], [-10.91, 0.15, 14.76], [-7.27, 0.64, 15.23], [-5.1, -2.54, 17.5], [-10.15, 0.67, 17.96], [-6.25, 3.33, 17.96], [0.0, 0.0, 18.94], [-3.6, -2.46, 18.94], [-10.06, 2.46, 18.94], [-3.51, -0.67, 19.91], [-7.41, -3.33, 19.91], [-8.56, 2.54, 20.38], [-5.09, -0.6, 23.14], [-10.43, 2.1, 23.21], [-0.64, -0.4, 22.79], [-7.06, 3.46, 23.12], [-3.87, 5.57, 24.42], [-10.06, 0.27, 23.49], [-4.51, 3.85, 25.44], [-9.12, 0.4, 26.28], [-6.39, 1.18, 25.3], [-1.82, 0.26, 40.78], [-4.46, 0.79, 40.29], [-1.81, 0.26, 38.09], [-4.45, 0.8, 37.51], [-2.9, 1.85, 35.94], [-3.37, -0.8, 35.29], [-2.9, 1.85, 33.2], [-3.37, -0.8, 32.55], [-1.82, 0.26, 30.97], [-4.43, 0.77, 30.41], [-1.77, 0.29, 28.13], [-4.44, 0.91, 27.76], [-3.99, 3.44, 40.78], [-6.62, 3.97, 40.29], [-3.98, 3.44, 38.09], [-6.62, 3.97, 37.51], [-5.07, 5.03, 35.94], [-5.54, 2.38, 35.29], [-5.07, 5.03, 33.2], [-5.53, 2.38, 32.55], [-3.98, 3.45, 30.98], [-6.62, 3.98, 30.43], [-3.96, 3.49, 28.17], [-6.59, 3.95, 27.78], [-4.93, -1.86, 40.78], [-7.56, -1.33, 40.29], [-4.92, -1.86, 38.09], [-7.56, -1.32, 37.51], [-6.0, -0.27, 35.94], [-6.47, -2.91, 35.29], [-6.0, -0.27, 33.2], [-6.47, -2.92, 32.55], [-4.92, -1.86, 30.94], [-7.56, -1.33, 30.36], [-4.89, -1.79, 28.07], [-7.57, -1.29, 27.71], [-7.09, 1.32, 40.78], [-9.73, 1.85, 40.29], [-7.09, 1.32, 38.09], [-9.73, 1.85, 37.51], [-8.17, 2.91, 35.94], [-8.64, 0.26, 35.29], [-8.17, 2.91, 33.2], [-8.64, 0.26, 32.55], [-7.08, 1.32, 30.95], [-9.71, 1.83, 30.42], [-7.1, 1.38, 28.08], [-9.83, 1.93, 27.79], [-8.03, -3.98, 40.78], [-10.67, -3.45, 40.29], [-8.03, -3.98, 38.09], [-10.66, -3.44, 37.51], [-9.11, -2.39, 35.94], [-9.58, -5.03, 35.29], [-9.11, -2.39, 33.2], [-9.58, -5.03, 32.55], [-8.02, -3.97, 30.97], [-10.66, -3.45, 30.43], [-8.14, -3.94, 28.21], [-10.71, -3.39, 27.73], [-10.2, -0.8, 40.78], [-12.84, -0.27, 40.29], [-10.2, -0.8, 38.09], [-12.83, -0.26, 37.51], [-11.28, 0.79, 35.94], [-11.75, -1.85, 35.29], [-11.28, 0.79, 33.2], [-11.75, -1.86, 32.55], [-10.2, -0.8, 31.04], [-12.85, -0.24, 30.42], [-10.22, -0.85, 28.36], [-12.73, -0.29, 27.75]], "relaxed_positions_A": [[-2.69, 3.94, 7.22], [-3.11, 0.76, 7.59], [-8.9, -3.19, 7.58], [-6.85, 0.02, 8.96], [-10.48, -2.41, 8.59], [-3.26, 2.52, 8.59], [-10.21, -0.62, 9.52], [-5.03, 2.91, 9.51], [-1.85, 2.71, 10.12], [-13.22, -0.64, 12.35], [-5.68, 2.51, 12.81], [-9.58, -0.15, 12.81], [-2.17, 3.18, 13.79], [-7.89, -0.72, 13.79], [-5.77, 0.72, 13.79], [-7.98, -2.51, 14.76], [-4.08, 0.15, 14.76], [-0.44, 0.64, 15.23], [-2.61, 3.82, 17.5], [-3.32, 0.67, 17.96], [-8.74, -3.02, 17.96], [-6.83, 0.0, 18.94], [-10.43, -2.46, 18.94], [-3.23, 2.46, 18.94], [-10.34, -0.67, 19.91], [-4.92, 3.02, 19.91], [-1.73, 2.54, 20.38], [-11.24, -1.17, 24.08], [-3.56, 2.3, 23.74], [-8.29, -0.53, 22.84], [-9.35, -3.66, 23.32], [-6.83, -0.62, 24.29], [-4.54, 0.74, 24.49], [-6.77, -2.23, 25.68], [-3.5, -0.44, 25.97], [-9.29, -5.6, 25.87], [-5.19, -2.42, 7.22], [-9.94, 0.76, 7.59], [-6.4, 3.17, 7.58], [-0.02, 0.02, 8.96], [-3.65, -2.41, 8.59], [-5.75, -3.84, 8.59], [-3.38, -0.62, 9.52], [-7.52, -3.45, 9.51], [-8.68, 2.71, 10.12], [-6.39, -0.64, 12.35], [-8.17, -3.85, 12.81], [-2.75, -0.15, 12.81], [-4.66, -3.18, 13.79], [-1.06, -0.72, 13.79], [-8.26, -5.64, 13.79], [-5.49, 3.85, 14.76], [-10.91, 0.15, 14.76], [-7.27, 0.64, 15.23], [-5.1, -2.54, 17.5], [-10.15, 0.67, 17.96], [-6.25, 3.33, 17.96], [0.0, 0.0, 18.94], [-3.6, -2.46, 18.94], [-10.06, 2.46, 18.94], [-3.51, -0.67, 19.91], [-7.41, -3.33, 19.91], [-8.56, 2.54, 20.38], [-5.12, -0.64, 23.1], [-10.44, 2.09, 23.16], [-0.66, -0.39, 22.75], [-7.07, 3.47, 23.18], [-3.91, 5.57, 24.41], [-10.09, 0.26, 23.43], [-4.57, 3.85, 25.42], [-9.14, 0.37, 26.27], [-6.4, 1.16, 25.25], [-1.83, 0.26, 40.81], [-4.46, 0.79, 40.32], [-1.82, 0.27, 38.12], [-4.46, 0.8, 37.54], [-2.91, 1.86, 35.98], [-3.38, -0.79, 35.32], [-2.9, 1.86, 33.24], [-3.37, -0.79, 32.58], [-1.82, 0.27, 30.99], [-4.44, 0.77, 30.42], [-1.78, 0.3, 28.12], [-4.44, 0.9, 27.76], [-4.0, 3.44, 40.81], [-6.63, 3.97, 40.32], [-3.99, 3.45, 38.12], [-6.63, 3.98, 37.54], [-5.07, 5.04, 35.98], [-5.54, 2.39, 35.32], [-5.07, 5.04, 33.24], [-5.54, 2.39, 32.58], [-3.99, 3.45, 30.98], [-6.63, 3.98, 30.45], [-3.98, 3.49, 28.16], [-6.6, 3.96, 27.77], [-4.93, -1.86, 40.81], [-7.57, -1.33, 40.32], [-4.93, -1.85, 38.12], [-7.57, -1.32, 37.54], [-6.01, -0.26, 35.98], [-6.48, -2.91, 35.32], [-6.01, -0.26, 33.24], [-6.48, -2.91, 32.58], [-4.94, -1.85, 30.95], [-7.58, -1.33, 30.34], [-4.93, -1.78, 28.04], [-7.63, -1.26, 27.66], [-7.1, 1.32, 40.81], [-9.74, 1.85, 40.32], [-7.1, 1.33, 38.12], [-9.73, 1.86, 37.54], [-8.18, 2.92, 35.98], [-8.65, 0.27, 35.32], [-8.18, 2.92, 33.24], [-8.65, 0.27, 32.58], [-7.08, 1.32, 30.95], [-9.73, 1.83, 30.44], [-7.09, 1.37, 28.09], [-9.83, 1.93, 27.81], [-8.04, -3.98, 40.81], [-10.68, -3.45, 40.32], [-8.04, -3.97, 38.12], [-10.67, -3.44, 37.54], [-9.12, -2.38, 35.98], [-9.59, -5.03, 35.32], [-9.12, -2.38, 33.24], [-9.59, -5.03, 32.58], [-8.03, -3.96, 30.99], [-10.65, -3.44, 30.45], [-8.11, -3.95, 28.25], [-10.71, -3.39, 27.72], [-10.21, -0.8, 40.81], [-12.85, -0.27, 40.32], [-10.2, -0.79, 38.12], [-12.84, -0.26, 37.54], [-11.29, 0.8, 35.98], [-11.76, -1.85, 35.32], [-11.29, 0.8, 33.24], [-11.76, -1.85, 32.58], [-10.2, -0.79, 31.05], [-12.84, -0.23, 30.44], [-10.24, -0.84, 28.38], [-12.75, -0.29, 27.77]], "largest_force_eV_per_A": 0.042}, "notes_on_the_results": {"warnings": ["The joined cell has rearranged, moving an atom of B in BaB₂Se₆ by 2.6 Å, and another search could end elsewhere.", "The crystals have begun to react or mix, and the values include that. These atoms have lost at least half of their shortest bonds to their own crystal, and are bonded to the other: 2 Se of BaB₂Se₆ (from B to Si)."]}, "run_times": ["structure search with the learned potential PET-MAD and D3 (144 atoms): 341 s on 16 vCPUs (AMD EPYC).", "r²SCAN+rVV10 potentials and edges of a bulk crystal in our DFT code (18 atoms): 7 s on 16 vCPUs (AMD EPYC).", "HSE06 band edges of a bulk crystal in our DFT code (18 atoms): 23 s on 16 vCPUs (Intel Xeon).", "r²SCAN+rVV10 relaxation of a slab in our DFT code, 3 runs (72 to 144 atoms): 91 to 636 s each on 16 vCPUs (Intel Xeon).", "r²SCAN+rVV10 single point of a slab in our DFT code, 3 runs (72 to 144 atoms): 88 to 765 s each on 16 vCPUs (AMD EPYC, Intel Xeon)."]}